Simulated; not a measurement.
{"formula": "KLaNb6Cl18", "space_group": "R3", "property": "orbital make-up of the electronic states", "method": {"name": "r²SCAN+rVV10, with Löwdin's projections of the states", "program": "our DFT code", "known_error": "In our tests on 61 crystals, our DFT code and VASP agreed within 0.05 eV on a centre and 1 point on a share nine times in ten, but another choice of orbitals often changes a share by 10 to 60% of itself, and typically moves a centre by 0.1 eV, or by 0.3 for an early metal's d and 0.7 for a metal's p."}, "notes": ["Our DFT code projects the states on free atoms' orbitals, made orthogonal by Löwdin's method, and our own script averages over energy, so counts and shares are approximate.", "A shell's centre is the mean energy of the middle 80% of its filled states, over all its element's atoms, and its marks are the means around their 10% and 90% points. Its count includes its share of the bonds, so a formally empty shell has one too.", "Energies are from the valence-band top, and states are counted down to −12 eV, or −17 for K 3p, La 5d, Nb 4d and Cl 3p. A shell may have gaps between its marks, so its centre is a mean and needn't be a level. Weight in a distant band can pull a mark far out, and the centre too.", "The shares of the highest filled and the lowest empty state are means over any states that are degenerate with them. Those within 0.3 eV can differ, since a flatter band nearby can outweigh that state.", "The rest of the states lies in shells that aren't named, such as most elements' outer s, or in no orbital, as between the atoms. Most metals' empty p shells aren't projected on, so their neighbours' counts and shares take in part of that weight.", "The d shell of La is wide enough to take in part of the neighbours' states, so its weight in the filled states can be too high.", "The f shell of La is empty in the free atom, so its count is mixed in from other states, and its weight in the filled states depends much on the projection.", "The remaining notes are on the crystal's structure and ground state.", "The gap of a halide in r²SCAN+rVV10 is typically 25 to 35% too narrow, by our tests."], "structure": {"cell": {"a": 9.301, "c": 25.739}, "sites": [["K", "3a", 0, 0, -0.0004], ["La", "3a", 0, 0, 0.2769], ["Nb", "9b", 0.0331, 0.1948, 0.8245], ["Nb", "9b", 0.1728, 0.701, 0.3992], ["Cl", "9b", 0.0398, 0.2637, 0.2166], ["Cl", "9b", 0.0403, 0.2298, 0.6691], ["Cl", "9b", 0.0648, 0.2464, 0.4454], ["Cl", "9b", 0.1109, 0.7111, 0.007], ["Cl", "9b", 0.1518, 0.7306, 0.7781], ["Cl", "9b", 0.1436, 0.7062, 0.5547]], "relaxed_in": "r²SCAN+rVV10", "starting_structure": "a guess, made by putting other elements into another crystal's structure, and relaxing or resizing it with learned potentials"}, "values": {"filled_shells": {"K 3p": {"electrons_per_atom": 6.0, "centre_eV": -14.25, "lower_mark_eV": -14.3, "upper_mark_eV": -14.2}, "La 5d": {"electrons_per_atom": 1.5, "centre_eV": null, "lower_mark_eV": null, "upper_mark_eV": -3.0}, "La 4f": {"electrons_per_atom": 0.2, "centre_eV": -3.32, "lower_mark_eV": -4.7, "upper_mark_eV": -2.3}, "Nb 4d": {"electrons_per_atom": 3.8, "centre_eV": -3.2, "lower_mark_eV": null, "upper_mark_eV": -0.9}, "Cl 3p": {"electrons_per_atom": 5.3, "centre_eV": -4.37, "lower_mark_eV": -6.0, "upper_mark_eV": -2.9}}, "shares_within_0.3_eV_of_the_valence_band_top_percent": {"Nb 4d": 61, "Cl 3p": 33, "the rest": 6}, "shares_within_0.3_eV_of_the_conduction_band_bottom_percent": {"Nb 4d": 81, "Cl 3p": 15, "the rest": 3}, "shares_of_the_highest_filled_state_percent": {"Nb 4d": 61, "Cl 3p": 34, "the rest": 5}, "shares_of_the_lowest_empty_state_percent": {"Nb 4d": 79, "Cl 3p": 16, "the rest": 6}}, "ground_state": {"method": "r²SCAN+rVV10", "program": "our DFT code", "energy_above_hull_meV_per_atom": 0, "magnetic_order": "none"}, "notes_on_the_results": {"notes": ["Part of La 5d lies far down, among the s bands, which pull its lower mark down to −16.0 eV, and can pull its centre too, which comes out at −5.82 eV, so neither is given as a value.", "Part of Nb 4d lies far down, among the s bands, which pull its lower mark down to −8.1 eV, so that isn't given as a value.", "The highest energy at which K 3p holds most of the states is −14.23 eV, and the next band begins 7.60 eV above that."]}, "run_times": {"this_property": ["Our DFT code, r²SCAN+rVV10 single point with density of states (26 atoms, 4×4×4 k-mesh, 8×8×8 k-mesh for the density of states): 3.4 min on 16 vCPUs (Intel Xeon)."]}}